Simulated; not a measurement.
{"title": "Diffusion of Ga through θ-TaN, as an interstitial", "series": ["Ga in conducting nitrides, between the sites", "Guests in θ-TaN, between the sites"], "method": "Plane-wave PAW DFT in our DFT code, in a neutral periodic cell of the ideal crystal, of fixed size, at 0 K, with no zero-point energy or spin–orbit coupling. The learned potential PET-OMat-S 1.0 proposed starting structures, and gives none of the values. r²SCAN relaxed them with quicker settings: a 2×2×2 k-mesh, a smearing of 0.2 eV, coarser grids, larger cores for a host's late metals, and plane waves that fade out around 390 eV. r²SCAN's energies are single points at those structures, on a 6×6×6 mesh (interpolated from a coarser one) with that cutoff at 510 eV and a search for lower electronic and magnetic states, and are extrapolated from a smearing of 0.1 eV to none. PBEsol, RPBE and optB86b-vdW gave single points on the coarse mesh, with spin only where r²SCAN has moments and with those structures stretched to each one's own lattice, and take r²SCAN's correction for the mesh. Tantalum has 13 valence electrons.", "search": "The potential found 9 forms and tried 71 paths between them. r²SCAN then made 14 relaxations, screened the saddles that could matter by single points, and made 8 climbing-image elastic bands, from bent starts. No saddle's vibrations were calculated. Forms in which a whole row of Ta has shifted were set aside, with their lower paths, as only a periodic cell has them. The search lets the guest push out a host atom that stays near, but adds no other defect to the ideal crystal. This is diffusion through the perfect lattice, while in a real film grain boundaries are often much faster.", "definitions": "The migration barrier is the highest saddle of the lowest path found on which the guest can travel without end, over the defect's lowest form. The highest saddle over the guest's own element is the solution energy plus the barrier. The guest comes from orthorhombic (α) Ga. A relaxation volume is by how much the defect would swell the crystal at a fixed shape (which the bulk modulus also assumes), and directions are on the conventional cell's three axes.", "known_errors": "Interstitials' barriers in compounds haven't been checked against measurements. In tests, a final mesh 1.6 times as dense moved 9 barriers by 0.01 eV on average (0.4% of their size, and 0.03 eV at most), and 21 vacancies' formation energies by 0.03 eV on average (1.4% of their size, and 0.13 eV at most). Cells of twice the size moved 14 barriers by 0.09 eV on average (3.0% of their size, and 0.39 eV at most), and 12 vacancies' formation energies by 0.07 eV on average (2.3% of their size, and 0.29 eV at most). VASP in our DFT code's place moved 7 barriers by 0.01 eV on average (0.3% of their size, and 0.02 eV at most), and 4 vacancies' formation energies by 0.01 eV on average (0.3% of their size, and 0.02 eV at most). The search can miss a lower path or form. Of 53 routes that a test searched again, twice as hard and with other potentials, 4 ended with a saddle or a resting form over 0.1 eV lower, and 2 with one that much higher, by up to 23% of the barrier. ", "host": {"name": "θ-TaN", "structure": "WC type", "space_group": "P-6m2 (187)", "r²SCAN lattice constants, Å": [2.936, 2.936, 2.885], "r²SCAN bulk modulus, GPa": 357, "supercell": "128 sites, at least 11.54 Å from their images", "formation energy, eV per atom": {"r²SCAN": -1.33, "PBEsol": -1.33, "RPBE": -0.94, "optB86b-vdW": -1.33}, "r²SCAN mean Bader charges, e": {"Ta": 1.66, "N": -1.66}, "r²SCAN chemical potentials, in eV from the pure elements'": {"Ta-rich": {"Ta": 0.0, "N": -2.65}, "N-rich": {"Ta": -2.65, "N": 0.0}}}, "values": {"migration barrier, eV": {"r²SCAN": 2.9, "PBEsol": 2.46, "RPBE": 2.66, "optB86b-vdW": 2.56}, "solution energy, eV": {"r²SCAN": 10.61, "PBEsol": 10.41, "RPBE": 9.98, "optB86b-vdW": 10.3}, "highest saddle over the guest's own element, eV": {"r²SCAN": 13.5, "PBEsol": 12.87, "RPBE": 12.64, "optB86b-vdW": 12.86}, "directions": "That barrier is for travel within the (0 0 1) plane or any equivalent.", "migration barrier in all three dimensions (an upper bound), eV": {"r²SCAN": 4.28, "PBEsol": 4.2, "RPBE": 4.23, "optB86b-vdW": 4.18}, "with the guest never resting on a host atom's site": {"lowest such form over the lowest of all, eV": {"r²SCAN": 1.02, "PBEsol": 0.82, "RPBE": 1.27, "optB86b-vdW": 0.99}, "migration barrier from that form, eV": {"r²SCAN": 1.9, "PBEsol": 1.99, "RPBE": 1.55, "optB86b-vdW": 1.85}}, "agreement": "r²SCAN, PBEsol, RPBE and optB86b-vdW put the migration barrier from 2.46 to 2.90 eV, a spread of 15% of r²SCAN's value."}, "rates": {"about": "Each is log₁₀ of a rate in s⁻¹, as ν exp(−E/kT) with that functional's energy. ν is 7.3 THz, the frequency in a sine-shaped well of the limiting hop's r²SCAN height, length and mass. That leaves out the entropy and the number of equivalent hops, which can add two or more decades, and an error of 0.1 eV is 0.75 decades at 400 °C.", "one interstitial's passages over the highest saddle": {"100 °C": {"r²SCAN": -26.3, "PBEsol": -20.3, "RPBE": -23.1, "optB86b-vdW": -21.7}, "400 °C": {"r²SCAN": -8.8, "PBEsol": -5.5, "RPBE": -7.1, "optB86b-vdW": -6.3}, "800 °C": {"r²SCAN": -0.7, "PBEsol": 1.3, "RPBE": 0.4, "optB86b-vdW": 0.8}}}, "the lowest form, in r²SCAN": {"form": "The guest is on a site of N, 0.09 Å from its centre. An atom of N lies off the sites, 1.86 Å from the guest.", "guest's nearest atoms' distances, Å": {"N": [1.86], "Ta": [2.38, 2.38, 2.38, 2.4]}, "guest's Bader charge, e": -0.43, "guest's Bader volume, Å³": 12.0, "guest's moment, μB": 0.0, "relaxation volume, Å³": 22.7, "atoms around the guest (x y z from it, Å)": "N -1.23 -0.71 -1.20; Ta -1.51 0.95 1.57; Ta 0.07 -1.79 1.57; Ta 1.59 0.92 1.52; Ta 1.62 0.93 -1.51; Ta -1.54 1.12 -1.49; Ta 0.21 -1.90 -1.49; N 0.06 0.03 2.97; N 0.18 0.10 -3.00; N -3.00 0.12 0.15; N -1.40 -2.66 0.15; N -1.45 2.65 0.05; N 1.55 2.59 0.02; N 1.57 -2.58 0.05; N 3.02 0.05 0.02"}, "the highest saddle, in r²SCAN": {"on a hop in which": "an atom of N moves 1.88 Å and the guest moves 1.74 Å", "guest's nearest atoms' distances, Å": {"N": [1.73], "Ta": [2.22, 2.22]}, "guest's Bader charge, e": -0.08, "guest's Bader volume, Å³": 11.0, "guest's moment, μB": 0.0, "relaxation volume, Å³": 20.2, "atoms around the guest (x y z from it, Å)": "N 0.28 1.71 0.00; Ta 0.33 -1.49 1.61; Ta 0.33 -1.49 -1.61; Ta -1.27 1.43 1.51; Ta -1.27 1.43 -1.51; N -1.19 -2.19 0.00; Ta 1.79 1.36 1.48; Ta 1.79 1.36 -1.48; N -2.67 0.51 0.00; N 1.78 -2.18 0.00; N 0.29 0.47 2.94; N 0.29 0.47 -2.94; N 3.20 0.48 0.00; Ta -2.63 -1.23 1.44; Ta -2.63 -1.23 -1.44; N -1.38 3.17 0.00"}, "path": {"about": "Energies here are r²SCAN's with the quicker settings, over form A, which is the lowest with the final ones. These hops can be repeated without end, and each round advances the guest by 2.94 Å along [0 1 0] on average.", "forms": {"A": {"energy, eV": 0.0, "form": "The guest is on a site of N, 0.09 Å from its centre. An atom of N lies off the sites, 1.86 Å from the guest."}, "B": {"energy, eV": 0.93, "form": "The guest lies off the sites, 1.69 Å from the nearest."}}, "hops": [{"from": "A", "to": "B", "in which": "an atom of N moves 1.88 Å and the guest moves 1.74 Å", "top, eV": 2.84}, {"from": "B", "to": "A", "in which": "an atom of N moves 1.88 Å and the guest moves 1.74 Å", "top, eV": 2.84}]}, "run_times": ["r²SCAN relaxation of the perfect supercell, in our DFT code (128 atoms): 56 s on 16 vCPUs (AMD EPYC).", "r²SCAN single points at the full cutoff, on the fine mesh with a search for lower electronic states, and on the coarse mesh, in our DFT code (128 atoms): 532 s on 16 vCPUs (AMD EPYC).", "single points in PBEsol, RPBE, optB86b-vdW, in our DFT code (128 atoms): 117 s on 8 vCPUs (AMD EPYC).", "relaxations of a reference crystal or molecule in each functional, in our DFT code, 8 runs (1 to 8 atoms): 5 to 79 s each on 8 vCPUs (AMD EPYC).", "a search for forms and paths with the learned potential PET-OMat-S 1.0, which only proposes structures (129 atoms): 1,910 s on 8 vCPUs (Intel Xeon).", "a stretch of the search for the lowest path, which is many r²SCAN relaxations and elastic bands, in our DFT code (129 atoms): 305 s on one H100.", "r²SCAN single points at the full cutoff, on the fine mesh with a search for lower electronic states, and on the coarse mesh, in our DFT code, 5 runs (129 atoms): 33 to 39 s each on one H100.", "single points in PBEsol, RPBE, optB86b-vdW, in our DFT code (129 atoms): 44 s on one H100."]}